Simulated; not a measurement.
{"formula": "ScIr4Ge2", "space_group": "P4_2/mnm", "property": "plasma frequency and Fermi velocity", "method": {"name": "r²SCAN", "program": "The DFT code and BoltzTraP2 26.3.1", "known_error": "In our tests on 28 metals, its plasma frequencies missed the measured ones by 13% in the median and were mostly too high, most of all in the magnets Fe and FeSn, at 1.7 and 2.6 times the measured."}, "notes": ["BoltzTraP2 interpolated the bands from 1530 irreducible k-points. The sums over the Fermi surface are at 300 K, without spin–orbit coupling. The plasma frequency is Drude's, unscreened. All electrons are taken to have one mean free path λ, which isn't calculated. Correlations that make electrons heavier are left out."], "structure": {"cell": {"a": 7.592, "c": 3.884}, "sites": [["Sc", "2a", 0, 0, 0], ["Ir", "8i", 0.1642, 0.5727, 0], ["Ge", "4f", 0.2696, 0.2696, 0]], "relaxed_in": "r²SCAN", "starting_structure": "a guess, made by putting other elements into a known structure and scaling its cell"}, "values": {"plasma_frequency_eV": 3.35, "rms_fermi_velocity_1e5_m_per_s": 3.73, "resistivity_times_mean_free_path_1e-16_ohm_m2": 18.1, "lowest_plasma_frequency_eV": 2.97, "highest_plasma_frequency_eV": 4.0, "resistivity_times_mean_free_path_along_best_axis_1e-16_ohm_m2": 12.0, "resistivity_times_mean_free_path_along_worst_axis_1e-16_ohm_m2": 24.3}, "ground_state": {"method": "r²SCAN", "program": "dft", "energy_above_hull_meV_per_atom": 148, "magnetic_order": "none"}, "notes_on_the_results": {"notes": ["The plasma frequency is 2.97 eV in the ab plane and 4.00 along c, with a root mean square of 3.35. On their own k-mesh, these sums have 0.49 states per eV and atom at the Fermi level.", "The resistivity times λ is 24.3 × 10⁻¹⁶ Ω m² in the ab plane and 12.0 along c, with a harmonic mean of 18.1."]}, "run_times": {"this_property": ["r²SCAN single point with band energies (14 atoms, 192 k-points, bands at 48 k-points): 94 s on 4 vCPUs (Intel Xeon).", "r²SCAN single point with band energies, 9 runs (14 atoms, 192 k-points): from 11 s (bands at 252 k-points) to 51 s (bands at 765 k-points) on 16 vCPUs, summing to 4.4 min.", "BoltzTraP2, band interpolation and Boltzmann transport, 5 runs (14 atoms, 8 bands): from 4 s (48 irreducible k-points) to 23 s (1,530 irreducible k-points) on 4 vCPUs (AMD EPYC), summing to 42 s.", "Together these used 80 vCPU-minutes."]}}